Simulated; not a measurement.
{"material": "Fm-3m Rb₂Se(110) on C2/m Ga₂O₃(100)", "family": "junctions of semiconductors and insulators", "design": {"substrate": "Ga2O3", "film": "Rb2Se", "fit": 1}, "method": "One abrupt interface between two stoichiometric slabs in vacuum, at 0 K, with the film strained to the substrate. Indices are on the axes of each space group's standard setting. Each crystal was relaxed beforehand in r²SCAN+rVV10 in VASP. The learned potential PET-MAD ranked its faces and endings, and with D3 chose the arrangement, and but for magnetic metals and some other magnets set the film's thinning and inner displacements and each slab's far face, which DFT holds as they are. r²SCAN+rVV10 in our DFT code (PAW, 480 eV, dipole correction) relaxed up to 6 Å on each side of the interface, and the same atoms of each slab alone, for up to three pairs of endings. The values are those of the pair with the highest work of separation less the cost of its two cuts, which is the potential's less what the bare slabs gain in DFT. Band edges are those of the unstrained bulk crystals in HSE06, plus any spin–orbit shift from r²SCAN in VASP, lined up by the atoms' potentials in each slab's middle, and followed to the interface along any field there.", "check_against_measurements": {"summary": "The valence offsets were compared with published measurements on 103 pairs, whatever face was measured, and the conduction offsets on 40, many of them derived from measured gaps. They were 0.91 and 0.93 eV off (root mean square). Half of the valence offsets were within 0.38 eV, but 19 missed by over 1 eV, and the worst by 3.9 eV. Sorted afterwards, those with a face that is said to be made neutral by a partly filled plane, or with a warning of a field, did no better than predicting no change, and those with a gap of over 6 eV were about 1.2 eV off. The work and the dipole are unchecked. About a fifth of the library was added after this comparison: most of its magnets, ordered alloys and semimetals, every crystal of over 24 atoms, and those with Pr, Nd or a noble gas.", "properties": {"valence offset": {"bar": "missed, with a mean error in a change of 0.92 eV, against a bar of 0.35 and 1.76 for predicting no change", "least_change_taken_as_resolved": "0.95 eV"}, "conduction offset": {"bar": "missed, with a mean error in a change of 0.70 eV, against a bar of 0.35 and 1.42 for predicting no change", "least_change_taken_as_resolved": "0.95 eV"}}}, "known_limit": "Our DFT code often warns that a k-mesh, which is shifted off Γ, lacks the crystal's symmetry. For 107 bulk crystals with that warning, the HSE06 gaps were within 0.1 eV of VASP's. Its effect on the slabs is untested.", "warnings": ["Nothing tests how far the two crystals would react in time, or whether this interface could be grown. Other faces, endings or oxygen contents can give very different values."], "substrate": {"formula": "Ga2O3", "space_group": "C2/m", "lattice_lengths_A": [12.235, 3.04, 5.807], "face": "(100)", "cells_in_the_ending": 1, "outer_planes_before_relaxing": "GaO₂, Ga at 1.0 Å, O₂ at 2.1 Å", "on_the_relaxed_bare_face": "each element's outermost atom lies at a depth of 0.0 Å for O and 0.3 Å for Ga", "hse06_gap_eV": 4.17, "r2scan_rvv10_gap_without_spin_orbit_coupling_eV": 2.97, "spin_orbit_coupling_included": true, "bare_ionisation_energy_eV": 8.14, "bare_electron_affinity_eV": 3.97}, "film": {"formula": "Rb2Se", "space_group": "Fm-3m", "lattice_lengths_A": [7.993, 7.993, 7.993], "face": "(110)", "cells_in_the_ending": 1, "outer_planes_before_relaxing": "Rb₂Se, Rb₂Se at 2.8 Å", "on_the_relaxed_bare_face": "each element's outermost atom lies at a depth of 0.0 Å for Rb and 0.2 Å for Se", "note": "The lattice lengths are the unstrained crystal's, and the bare levels the strained film's.", "hse06_gap_eV": 2.63, "r2scan_rvv10_gap_without_spin_orbit_coupling_eV": 2.12, "spin_orbit_coupling_included": true, "bare_ionisation_energy_eV": 4.18, "bare_electron_affinity_eV": 1.55}, "fit": "2 cells of Rb₂Se(110) on 5 of Ga₂O₃(100), with [1-10] along [001], in 88.3 Å² and 242 atoms; the film is strained by +2.8% and −4.9% in the plane and +0.8% along its normal", "values": {"valence_offset_eV": 2.18, "conduction_offset_eV": 0.65, "work_of_separation_J_per_m2": 0.76, "shortest_distance_across_A": 2.53, "interface_dipole_eV": -1.77, "alignment": "staggered (type II), with the lower conduction edge in Ga₂O₃ and the higher valence edge in Rb₂Se"}, "standard_errors": {}, "definitions": {"valence_offset_eV": "The film's valence edge less the substrate's.", "conduction_offset_eV": "The film's conduction edge less the substrate's.", "work_of_separation_J_per_m2": "The energy to part the interface into two relaxed slabs, with the film still strained.", "shortest_distance_across_A": "The shortest distance between an atom of the substrate and one of the film.", "interface_dipole_eV": "How far joining raises the film's levels against the substrate's, from where a common vacuum level puts them."}, "search": ["the learned potential PET-MAD, with D3's dispersion, relaxed 32 placings, and has a work of separation of 0.84 J/m² for this one", "Ga₂O₃ ends, before relaxing and in one cell of its face, in GaO₂, Ga at 1.0 Å, O₂ at 2.1 Å", "Rb₂Se ends, before relaxing and in one cell of its face, in Rb₂Se, Rb₂Se at 2.8 Å"], "other_endings": [], "bonding": "shortest distance across 2.53 Å (Se–Ga, the film's atom first); contacts within 1.17 times their covalent radii and 0.7 Å of both atoms' shortest: Se–Ga 2.3 per nm² at 2.53 Å, Rb–O 9.1 per nm² at 2.93–3.00 Å, Rb–Ga 4.5 per nm² at 3.44–3.46 Å", "structure": {"cell_A": [[0.0, 5.807, 0.0], [-15.198, 0.0, 0.0], [0.0, 0.0, 56.0]], "symbols": "O O Ga Ga O O Ga Ga O O O O Ga Ga O O Ga Ga O O O O Ga Ga O O Ga Ga O O O O Ga Ga O O Ga Ga O O O O Ga Ga O O Ga Ga O O O O Ga Ga O O Ga Ga O O O O Ga Ga O O Ga Ga O O O O Ga Ga O O Ga Ga O O O O Ga Ga O O Ga Ga O O O O Ga Ga O O Ga Ga O O O O Ga Ga O O Ga Ga O O O O Ga Ga O O Ga Ga O O O O Ga Ga O O Ga Ga O O O O Ga Ga O O Ga Ga O O O O Ga Ga O O Ga Ga O O O O Ga Ga O O Ga Ga O O O O Ga Ga O O Ga Ga O O O O Ga Ga O O Ga Ga O O O O Ga Ga O O Ga Ga O O O O Ga Ga O O Ga Ga O O Rb Rb Se Rb Rb Se Rb Rb Se Rb Rb Se Rb Rb Se Rb Rb Se Rb Rb Se Rb Rb Se Rb Rb Se Rb Rb Se Rb Rb Se Rb Rb Se Rb Rb Se Rb Rb Se", "substrate_atoms": 200, "positions_from_the_learned_potential_A": [[-10.64, 1.22, 7.28], [-10.64, 4.52, 7.3], [-12.16, 5.78, 7.56], [-10.64, 2.87, 8.16], [-12.16, 2.85, 9.22], [-12.16, 5.8, 9.45], [-10.64, 5.77, 10.46], [-9.12, 2.96, 11.17], [-10.64, 4.15, 11.31], [-10.64, 1.57, 11.37], [-12.16, 2.75, 13.19], [-9.12, 0.14, 13.28], [-10.64, 1.35, 13.36], [-12.16, 4.34, 14.17], [-10.64, 4.3, 15.21], [-10.64, 1.48, 15.29], [-12.16, 1.44, 16.33], [-10.64, 4.43, 17.14], [-12.16, 5.64, 17.22], [-12.16, 3.03, 17.31], [-10.64, 4.21, 19.14], [-10.64, 1.6, 19.22], [-12.16, 2.81, 19.3], [-10.64, 5.8, 20.11], [-12.16, 5.76, 21.15], [-12.16, 2.94, 21.23], [-10.64, 2.9, 22.27], [-9.12, 0.08, 23.08], [-10.64, 1.29, 23.16], [-10.64, 4.49, 23.25], [-12.17, 5.66, 25.1], [-9.12, 3.05, 25.2], [-10.65, 4.25, 25.24], [-12.2, 1.44, 26.08], [-10.65, 1.4, 27.04], [-10.63, 4.38, 27.2], [-12.15, 4.37, 28.24], [-10.64, 1.45, 28.92], [-12.12, 2.76, 29.22], [-12.1, 0.16, 29.24], [-7.6, 1.22, 7.28], [-7.6, 4.52, 7.3], [-9.12, 5.78, 7.56], [-7.6, 2.87, 8.16], [-9.12, 2.85, 9.22], [-9.12, 5.8, 9.45], [-7.6, 5.77, 10.46], [-6.08, 2.96, 11.17], [-7.6, 4.15, 11.31], [-7.6, 1.57, 11.37], [-9.12, 2.75, 13.19], [-6.08, 0.14, 13.28], [-7.6, 1.35, 13.36], [-9.12, 4.34, 14.17], [-7.6, 4.3, 15.21], [-7.6, 1.48, 15.29], [-9.12, 1.44, 16.33], [-7.6, 4.43, 17.14], [-9.12, 5.64, 17.22], [-9.12, 3.03, 17.31], [-7.6, 4.21, 19.14], [-7.6, 1.6, 19.22], [-9.12, 2.81, 19.3], [-7.6, 5.8, 20.11], [-9.12, 5.76, 21.15], [-9.12, 2.94, 21.23], [-7.6, 2.9, 22.27], [-6.08, 0.08, 23.08], [-7.6, 1.29, 23.16], [-7.6, 4.49, 23.25], [-9.14, 5.66, 25.09], [-6.11, 3.07, 25.18], [-7.62, 4.28, 25.23], [-9.08, 1.44, 26.07], [-7.6, 1.42, 27.18], [-7.63, 4.38, 27.18], [-9.12, 4.37, 28.25], [-7.55, 1.45, 29.23], [-9.15, 2.77, 29.25], [-9.15, 0.16, 29.27], [-4.56, 1.22, 7.28], [-4.56, 4.52, 7.3], [-6.08, 5.78, 7.56], [-4.56, 2.87, 8.16], [-6.08, 2.85, 9.22], [-6.08, 5.8, 9.45], [-4.56, 5.77, 10.46], [-3.04, 2.96, 11.17], [-4.56, 4.15, 11.31], [-4.56, 1.57, 11.37], [-6.08, 2.75, 13.19], [-3.04, 0.14, 13.28], [-4.56, 1.35, 13.36], [-6.08, 4.34, 14.17], [-4.56, 4.3, 15.21], [-4.56, 1.48, 15.29], [-6.08, 1.44, 16.33], [-4.56, 4.43, 17.14], [-6.08, 5.64, 17.22], [-6.08, 3.03, 17.31], [-4.56, 4.21, 19.14], [-4.56, 1.6, 19.22], [-6.08, 2.81, 19.3], [-4.56, 5.8, 20.11], [-6.08, 5.76, 21.15], [-6.08, 2.94, 21.23], [-4.56, 2.9, 22.27], [-3.04, 0.08, 23.08], [-4.56, 1.29, 23.16], [-4.56, 4.49, 23.25], [-6.1, 5.67, 25.09], [-3.06, 3.07, 25.07], [-4.58, 4.26, 25.2], [-6.13, 1.46, 26.06], [-4.53, 1.43, 27.0], [-4.52, 4.37, 27.13], [-6.07, 4.36, 28.13], [-4.56, 1.45, 28.86], [-5.98, 2.78, 29.1], [-5.98, 0.13, 29.12], [-1.52, 1.22, 7.28], [-1.52, 4.52, 7.3], [-3.04, 5.78, 7.56], [-1.52, 2.87, 8.16], [-3.04, 2.85, 9.22], [-3.04, 5.8, 9.45], [-1.52, 5.77, 10.46], [-0.0, 2.96, 11.17], [-1.52, 4.15, 11.31], [-1.52, 1.57, 11.37], [-3.04, 2.75, 13.19], [-0.0, 0.14, 13.28], [-1.52, 1.35, 13.36], [-3.04, 4.34, 14.17], [-1.52, 4.3, 15.21], [-1.52, 1.48, 15.29], [-3.04, 1.44, 16.33], [-1.52, 4.43, 17.14], [-3.04, 5.64, 17.22], [-3.04, 3.03, 17.31], [-1.52, 4.21, 19.14], [-1.52, 1.6, 19.22], [-3.04, 2.81, 19.3], [-1.52, 5.8, 20.11], [-3.04, 5.76, 21.15], [-3.04, 2.94, 21.23], [-1.52, 2.9, 22.27], [-0.0, 0.08, 23.08], [-1.52, 1.29, 23.16], [-1.52, 4.49, 23.25], [-3.06, 5.63, 25.04], [-0.0, 3.04, 25.19], [-1.53, 4.26, 25.21], [-3.04, 1.44, 25.9], [-1.56, 1.42, 26.99], [-1.56, 4.38, 27.16], [-3.05, 4.37, 28.21], [-1.52, 1.46, 28.85], [-3.06, 2.75, 29.21], [-3.04, 0.17, 29.25], [-13.68, 1.22, 7.28], [-13.68, 4.52, 7.3], [-0.0, 5.78, 7.56], [-13.68, 2.87, 8.16], [-0.0, 2.85, 9.22], [-0.0, 5.8, 9.45], [-13.68, 5.77, 10.46], [-12.16, 2.96, 11.17], [-13.68, 4.15, 11.31], [-13.68, 1.57, 11.37], [0.0, 2.75, 13.19], [-12.16, 0.14, 13.28], [-13.68, 1.35, 13.36], [-15.2, 4.34, 14.17], [-13.68, 4.3, 15.21], [-13.68, 1.48, 15.29], [0.0, 1.44, 16.33], [-13.68, 4.43, 17.14], [-15.2, 5.64, 17.22], [0.0, 3.03, 17.31], [-13.68, 4.21, 19.14], [-13.68, 1.6, 19.22], [-15.2, 2.81, 19.3], [-13.68, 5.8, 20.11], [0.0, 5.76, 21.15], [0.0, 2.94, 21.23], [-13.68, 2.9, 22.27], [-12.16, 0.08, 23.08], [-13.68, 1.29, 23.16], [-13.68, 4.49, 23.25], [-15.19, 5.67, 25.1], [-12.17, 3.04, 25.19], [-13.68, 4.26, 25.24], [-15.17, 1.44, 26.07], [-13.69, 1.41, 27.18], [-13.66, 4.4, 27.21], [-0.01, 4.36, 28.15], [-13.71, 1.45, 29.24], [-0.09, 2.77, 29.13], [-0.11, 0.15, 29.14], [-4.95, 4.4, 48.7], [-0.97, 4.41, 48.72], [-6.75, 1.5, 48.55], [-1.08, 1.49, 45.8], [-4.81, 1.5, 45.8], [-2.95, 4.4, 45.93], [-4.86, 4.39, 42.99], [-1.03, 4.39, 42.99], [-6.74, 1.49, 43.0], [-1.06, 1.49, 40.15], [-4.83, 1.49, 40.15], [-2.94, 4.39, 40.15], [-4.86, 4.39, 37.3], [-1.03, 4.39, 37.3], [-6.74, 1.49, 37.3], [-1.07, 1.47, 34.38], [-4.85, 1.49, 34.36], [-2.96, 4.38, 34.39], [-4.91, 4.38, 31.37], [-1.01, 4.38, 31.42], [-7.0, 1.47, 31.79], [-12.55, 4.4, 48.7], [-8.57, 4.41, 48.72], [-14.35, 1.5, 48.55], [-8.68, 1.49, 45.8], [-12.41, 1.5, 45.8], [-10.55, 4.4, 45.93], [-12.46, 4.39, 42.99], [-8.63, 4.39, 42.99], [-14.34, 1.49, 43.0], [-8.66, 1.49, 40.15], [-12.43, 1.49, 40.15], [-10.54, 4.39, 40.15], [-12.46, 4.39, 37.3], [-8.63, 4.39, 37.3], [-14.34, 1.49, 37.3], [-8.76, 1.49, 34.56], [-12.35, 1.49, 34.54], [-10.54, 4.39, 34.56], [-12.37, 4.36, 31.64], [-8.68, 4.37, 31.65], [-14.12, 1.46, 31.8]], "relaxed_positions_A": [[-10.64, 1.22, 7.28], [-10.64, 4.52, 7.3], [-12.16, 5.78, 7.56], [-10.64, 2.87, 8.16], [-12.16, 2.85, 9.22], [-12.16, 5.8, 9.45], [-10.64, 5.77, 10.46], [-9.12, 2.96, 11.17], [-10.64, 4.15, 11.31], [-10.64, 1.57, 11.37], [-12.16, 2.75, 13.19], [-9.12, 0.14, 13.28], [-10.64, 1.35, 13.36], [-12.16, 4.34, 14.17], [-10.64, 4.3, 15.21], [-10.64, 1.48, 15.29], [-12.16, 1.44, 16.33], [-10.64, 4.43, 17.14], [-12.16, 5.64, 17.22], [-12.16, 3.03, 17.31], [-10.64, 4.21, 19.14], [-10.64, 1.6, 19.22], [-12.16, 2.81, 19.3], [-10.64, 5.8, 20.11], [-12.16, 5.76, 21.15], [-12.16, 2.94, 21.23], [-10.64, 2.9, 22.27], [-9.12, 0.08, 23.08], [-10.64, 1.29, 23.16], [-10.64, 4.49, 23.25], [-12.16, 5.67, 25.08], [-9.11, 3.05, 25.16], [-10.64, 4.25, 25.25], [-12.2, 1.45, 26.07], [-10.64, 1.43, 27.04], [-10.63, 4.38, 27.18], [-12.14, 4.36, 28.23], [-10.63, 1.45, 28.91], [-12.11, 2.76, 29.2], [-12.11, 0.15, 29.22], [-7.6, 1.22, 7.28], [-7.6, 4.52, 7.3], [-9.12, 5.78, 7.56], [-7.6, 2.87, 8.16], [-9.12, 2.85, 9.22], [-9.12, 5.8, 9.45], [-7.6, 5.77, 10.46], [-6.08, 2.96, 11.17], [-7.6, 4.15, 11.31], [-7.6, 1.57, 11.37], [-9.12, 2.75, 13.19], [-6.08, 0.14, 13.28], [-7.6, 1.35, 13.36], [-9.12, 4.34, 14.17], [-7.6, 4.3, 15.21], [-7.6, 1.48, 15.29], [-9.12, 1.44, 16.33], [-7.6, 4.43, 17.14], [-9.12, 5.64, 17.22], [-9.12, 3.03, 17.31], [-7.6, 4.21, 19.14], [-7.6, 1.6, 19.22], [-9.12, 2.81, 19.3], [-7.6, 5.8, 20.11], [-9.12, 5.76, 21.15], [-9.12, 2.94, 21.23], [-7.6, 2.9, 22.27], [-6.08, 0.08, 23.08], [-7.6, 1.29, 23.16], [-7.6, 4.49, 23.25], [-9.11, 5.67, 25.08], [-6.09, 3.06, 25.18], [-7.61, 4.27, 25.24], [-9.08, 1.45, 26.07], [-7.6, 1.43, 27.17], [-7.62, 4.38, 27.18], [-9.13, 4.36, 28.23], [-7.55, 1.45, 29.28], [-9.16, 2.76, 29.21], [-9.16, 0.15, 29.22], [-4.56, 1.22, 7.28], [-4.56, 4.52, 7.3], [-6.08, 5.78, 7.56], [-4.56, 2.87, 8.16], [-6.08, 2.85, 9.22], [-6.08, 5.8, 9.45], [-4.56, 5.77, 10.46], [-3.04, 2.96, 11.17], [-4.56, 4.15, 11.31], [-4.56, 1.57, 11.37], [-6.08, 2.75, 13.19], [-3.04, 0.14, 13.28], [-4.56, 1.35, 13.36], [-6.08, 4.34, 14.17], [-4.56, 4.3, 15.21], [-4.56, 1.48, 15.29], [-6.08, 1.44, 16.33], [-4.56, 4.43, 17.14], [-6.08, 5.64, 17.22], [-6.08, 3.03, 17.31], [-4.56, 4.21, 19.14], [-4.56, 1.6, 19.22], [-6.08, 2.81, 19.3], [-4.56, 5.8, 20.11], [-6.08, 5.76, 21.15], [-6.08, 2.94, 21.23], [-4.56, 2.9, 22.27], [-3.04, 0.08, 23.08], [-4.56, 1.29, 23.16], [-4.56, 4.49, 23.25], [-6.09, 5.67, 25.08], [-3.04, 3.07, 25.07], [-4.56, 4.26, 25.22], [-6.13, 1.45, 26.07], [-4.53, 1.43, 26.98], [-4.52, 4.38, 27.14], [-6.06, 4.36, 28.14], [-4.55, 1.45, 28.85], [-5.97, 2.77, 29.09], [-5.97, 0.13, 29.11], [-1.52, 1.22, 7.28], [-1.52, 4.52, 7.3], [-3.04, 5.78, 7.56], [-1.52, 2.87, 8.16], [-3.04, 2.85, 9.22], [-3.04, 5.8, 9.45], [-1.52, 5.77, 10.46], [-0.0, 2.96, 11.17], [-1.52, 4.15, 11.31], [-1.52, 1.57, 11.37], [-3.04, 2.75, 13.19], [0.0, 0.14, 13.28], [-1.52, 1.35, 13.36], [-3.04, 4.34, 14.17], [-1.52, 4.3, 15.21], [-1.52, 1.48, 15.29], [-3.04, 1.44, 16.33], [-1.52, 4.43, 17.14], [-3.04, 5.64, 17.22], [-3.04, 3.03, 17.31], [-1.52, 4.21, 19.14], [-1.52, 1.6, 19.22], [-3.04, 2.81, 19.3], [-1.52, 5.8, 20.11], [-3.04, 5.76, 21.15], [-3.04, 2.94, 21.23], [-1.52, 2.9, 22.27], [0.0, 0.08, 23.08], [-1.52, 1.29, 23.16], [-1.52, 4.49, 23.25], [-3.04, 5.65, 25.04], [0.02, 3.06, 25.18], [-1.51, 4.26, 25.22], [-3.04, 1.46, 25.92], [-1.55, 1.43, 26.98], [-1.56, 4.38, 27.14], [-3.04, 4.36, 28.22], [-1.52, 1.45, 28.85], [-3.04, 2.74, 29.19], [-3.04, 0.17, 29.21], [-13.68, 1.22, 7.28], [-13.68, 4.52, 7.3], [-0.0, 5.78, 7.56], [-13.68, 2.87, 8.16], [-0.0, 2.85, 9.22], [-0.0, 5.8, 9.45], [-13.68, 5.77, 10.46], [-12.16, 2.96, 11.17], [-13.68, 4.15, 11.31], [-13.68, 1.57, 11.37], [0.0, 2.75, 13.19], [-12.16, 0.14, 13.28], [-13.68, 1.35, 13.36], [-15.2, 4.34, 14.17], [-13.68, 4.3, 15.21], [-13.68, 1.48, 15.29], [0.0, 1.44, 16.33], [-13.68, 4.43, 17.14], [-15.2, 5.64, 17.22], [0.0, 3.03, 17.31], [-13.68, 4.21, 19.14], [-13.68, 1.6, 19.22], [-15.2, 2.81, 19.3], [-13.68, 5.8, 20.11], [0.0, 5.76, 21.15], [0.0, 2.94, 21.23], [-13.68, 2.9, 22.27], [-12.16, 0.08, 23.08], [-13.68, 1.29, 23.16], [-13.68, 4.49, 23.25], [-15.18, 5.67, 25.08], [-12.16, 3.05, 25.17], [-13.66, 4.27, 25.24], [-15.14, 1.45, 26.07], [-13.67, 1.43, 27.17], [-13.65, 4.38, 27.18], [-0.01, 4.36, 28.14], [-13.71, 1.45, 29.28], [-0.1, 2.77, 29.09], [-0.1, 0.14, 29.11], [-5.0, 4.38, 48.73], [-1.01, 4.39, 48.75], [-6.8, 1.48, 48.58], [-1.13, 1.47, 45.82], [-4.86, 1.47, 45.83], [-3.0, 4.38, 45.95], [-4.91, 4.37, 43.02], [-1.08, 4.37, 43.02], [-6.79, 1.47, 43.02], [-1.11, 1.47, 40.17], [-4.88, 1.47, 40.17], [-2.99, 4.37, 40.17], [-4.91, 4.37, 37.33], [-1.08, 4.37, 37.32], [-6.79, 1.47, 37.33], [-1.08, 1.47, 34.42], [-4.92, 1.47, 34.4], [-3.0, 4.37, 34.37], [-4.97, 4.36, 31.42], [-1.04, 4.36, 31.44], [-7.1, 1.46, 31.77], [-12.59, 4.38, 48.73], [-8.61, 4.39, 48.75], [-14.4, 1.48, 48.58], [-8.73, 1.47, 45.82], [-12.46, 1.47, 45.83], [-10.6, 4.38, 45.95], [-12.51, 4.37, 43.02], [-8.68, 4.37, 43.02], [-14.39, 1.47, 43.02], [-8.71, 1.47, 40.17], [-12.48, 1.47, 40.17], [-10.59, 4.37, 40.17], [-12.51, 4.37, 37.33], [-8.68, 4.37, 37.32], [-14.39, 1.47, 37.33], [-8.8, 1.47, 34.61], [-12.4, 1.47, 34.59], [-10.6, 4.37, 34.55], [-12.41, 4.36, 31.66], [-8.79, 4.37, 31.66], [-14.13, 1.46, 31.77]], "largest_force_eV_per_A": 0.045}, "run_times": ["structure search with the learned potential PET-MAD and D3 (242 atoms): 582 s on 16 vCPUs (AMD EPYC).", "r²SCAN+rVV10 potentials and edges of a bulk crystal in our DFT code, 2 runs (3 to 10 atoms): 5 to 6 s each on 16 vCPUs (AMD EPYC).", "HSE06 band edges of a bulk crystal in our DFT code, 2 runs (3 to 10 atoms): 5 to 10 s each on 16 vCPUs (AMD EPYC).", "r²SCAN+rVV10 relaxation of a slab in our DFT code, 3 runs (42 to 242 atoms): 41 to 1,810 s each on 16 vCPUs (AMD EPYC).", "r²SCAN+rVV10 single point of a slab in our DFT code, 3 runs (42 to 242 atoms): 29 to 362 s each on 16 vCPUs (AMD EPYC)."]}